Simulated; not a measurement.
{"property": "ideal shear strength", "host": "NbC", "host_structure": "rock-salt", "load": "shear on (1 1 0) along [1 -1 0]", "series": ["Ideal strengths of rock-salt NbC", "The ideal strength of rock-salt crystals in shear on (1 1 0) along [1 -1 0]"], "definition": "The crystal's (1 1 0) planes, whose normal is z, are sheared evenly towards [1 -1 0], which is x, with its atoms and the other five stresses relaxed. The ideal strength is the first peak of the true stress against the engineering strain, along a path that keeps the cell's periodicity and the symmetry that the load leaves. It is an upper bound for a crystal with no defects, and real ones usually fail far below it.", "method": "r²SCAN, PBEsol and RPBE each relaxed the crystal and followed its own path, in VASP 6.6.1 (a patched build), in a cell of 2 atoms with 6,859 k-points and Methfessel–Paxton smearing of 0.2 eV. All values are from plane waves to 600 eV and the PAW datasets Nb_sv_GW and C_GW_new. Stresses were corrected for the basis's Pulay stress. An optimiser of ours relaxed whatever the load's symmetry leaves free, until what was left should change the stress by about 1% or 0.02 GPa, though a point, even the peak, can be some 6% high where the crystal is about to give way. The highest point was then nudged, within that symmetry, and relaxed again more tightly. A fall of under 2% or 0.12 GPa isn't counted as a peak. The peak is the highest calculated point, so its strain can be off by half a step, and its stress can be about 2% low. The runs had no spin, and at the highest stress a start from parallel moments found no lower state. r²SCAN's path was tested near its highest stress, and further back if it was unstable there. The test took the phonons by finite displacements (Phonopy), at the 16 wavevectors of a supercell of 32 atoms with 216 k-points, and long waves in every direction from the elastic constants under that stress. It misses instabilities at other wavevectors, and any that has healed by that strain. Wavevectors are in the conventional cell's reciprocal vectors. A long wave's stiffness isn't given where a phonon at Γ is imaginary. There is no spin–orbit coupling, zero-point motion or temperature.", "known_errors": "On the cases calculated so far, the main method missed its check against published measurements, most of them taken from abstracts or at second hand: a crystal's lowest limit in shear differed from the stress at an indenter's first pop-in by 38% (1.9 GPa) at the median of 22 crystals, and was the higher in 12, and the order was right in 83% of the pairs whose measurements differ by over 30%. In a sample of cases, a finer k-mesh with less smearing moved most peaks by under 1%, but several metals' by up to 7%. Where a curve pauses, the mesh can also decide whether that pause counts as the first peak, and so change the value severalfold. Single points in a second code, our DFT code, on the same structures gave most peak stresses within 2%, and all over 1 GPa within 6%. A metal's first slope is less certain than its peak. ", "peak_stress_GPa": {"r2SCAN": 36.0, "PBEsol": 38.9, "RPBE": 33.0}, "agreement": "The methods span 5.9 GPa, or 16% of their mean size.", "strain_at_the_peak_percent": {"r2SCAN": 21.0, "PBEsol": 21.0, "RPBE": 21.0}, "how_the_path_ends": {"r2SCAN, PBEsol and RPBE": "The stress passes through a smooth peak."}, "earlier_instability": "In r²SCAN the path becomes unstable at about 9.3% strain and 23.0 GPa, which is 64% of its highest stress, by a soft phonon at q = (0.5, 0, -0.5). Beyond that the crystal would leave this path. It may fail there, or turn into a less symmetric form that carries more, which wasn't followed.", "peak_stress_over_modulus_under_this_load_r2SCAN": 0.131, "unstrained_crystal": {"space_group": "Fm-3m (225)", "conventional_cell_to_which_the_indices_refer": {"r2SCAN": {"a_ang": 4.482}, "PBEsol": {"a_ang": 4.451}, "RPBE": {"a_ang": 4.504}}, "modulus_under_this_load_from_the_elastic_constants_r2SCAN_GPa": 275, "the_same_from_a_parabola_through_the_path's_first_three_points_r2SCAN_GPa": 277, "structure_r2SCAN": {"cell_ang": [[-1.585, -2.241, 1.585], [1.585, -2.241, 1.585], [0.0, 0.0, 3.169]], "atoms_ang": ["Nb 0.000 0.000 0.000", "C 0.000 -2.241 3.169"]}}, "path_r2SCAN": {"columns": ["strain_percent", "stress_GPa", "energy_meV_per_atom", "volume_change_percent", "strain_along_z_percent", "the_Nb–C_bond_that_stretches_most_ang"], "rows": ["0.0 | 0.0 | 0.0 | 0.0 | 0.0 | 2.241", "1.4 | 3.83 | 1.9 | 0.0 | 0.0 | 2.257", "3.5 | 9.42 | 11.7 | 0.2 | 0.2 | 2.283", "7.0 | 18.0 | 45.5 | 0.7 | 0.7 | 2.33", "10.5 | 25.7 | 99.4 | 1.7 | 1.5 | 2.382", "14.0 | 31.3 | 169.5 | 2.9 | 2.7 | 2.438", "17.5 | 34.7 | 250.9 | 4.5 | 4.3 | 2.498", "21.0 | 36.0 | 338.1 | 6.2 | 6.4 | 2.562", "24.5 | 35.3 | 426.4 | 8.0 | 8.7 | 2.626", "28.0 | 33.2 | 512.2 | 9.8 | 11.3 | 2.691"]}, "tests_of_stability_r2SCAN": {"columns": ["strain_percent", "lowest_phonon", "stiffness_of_the_softest_long_wave_GPa"], "rows": ["7.0 | 1.53 THz at q = (0.5, 0.5, 0) | 153.4", "10.5 | 1.52i THz at q = (0.5, 0, -0.5) | 131.9", "17.5 | 5.56i THz at q = (0, 0, 1) | –"]}, "path_PBEsol_strain_percent_and_stress_GPa": "0.0 0.0; 1.4 4.14; 3.5 10.2; 7.0 19.6; 10.5 27.9; 14.0 33.9; 17.5 37.6; 21.0 38.9; 24.5 38.0", "path_RPBE_strain_percent_and_stress_GPa": "0.0 0.0; 1.4 3.59; 3.5 8.83; 7.0 16.9; 10.5 23.9; 14.0 29.1; 17.5 32.1; 21.0 33.0; 24.5 32.2", "at_the_highest_stress_r2SCAN": {"space_group": "C2/m (12)", "stresses_xx_yy_zz_yz_xz_xy_GPa_tension_positive": [0.06, -0.04, -0.02, 0.0, 36.0, 0.0], "bonds_in_the_cell_with_their_lengths_unstrained_and_here_ang": ["2 Nb–C: 2.24 to 2.56", "2 Nb–C: 2.24 to 2.22", "2 Nb–C: 2.24 to 2.11"], "structure": {"cell_ang": [[-1.263, -2.221, 1.686], [1.929, -2.221, 1.686], [0.666, 0.0, 3.371]], "atoms_ang": ["Nb 0.000 0.000 0.000", "C 0.666 -2.221 3.371"]}}, "run_times": ["r²SCAN relaxation of the crystal, in VASP (2 atoms): 243 s on 16 vCPUs (AMD EPYC).", "r²SCAN relaxations along the path, in VASP, 2 runs (2 atoms): 511 to 1,218 s each on 16 vCPUs (AMD EPYC).", "r²SCAN single point at the peak, and a trial of moments, in VASP (2 atoms): 700 s on 16 vCPUs (AMD EPYC).", "r²SCAN phonons and stiffness of the unstrained crystal, in VASP (32 atoms): 1,512 s on 32 vCPUs (AMD EPYC).", "r²SCAN phonons and stiffness of the strained crystal, in VASP, 3 runs (32 atoms): 4,562 to 7,697 s each on 32 vCPUs (AMD EPYC, Intel Xeon).", "PBEsol relaxation of the crystal, in VASP (2 atoms): 25 s on 16 vCPUs (AMD EPYC).", "PBEsol relaxations along the path, in VASP (2 atoms): 742 s on 16 vCPUs (AMD EPYC).", "RPBE relaxation of the crystal, in VASP (2 atoms): 37 s on 16 vCPUs (AMD EPYC).", "RPBE relaxations along the path, in VASP (2 atoms): 852 s on 16 vCPUs (AMD EPYC)."]}